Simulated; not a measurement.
{"reaction": "Al(CH3)2Cl + N2H4 → Al(NH2NH)(CH3)Cl + CH4", "what": "Protolysis in the gas: the NH2NH of N2H4 takes the place of CH3 on Al, and that leaves with its H.", "about": "One reaction of two uncharged molecules in the gas. The first is a precursor for atomic layer or chemical vapour deposition, a fragment of one or the product of its earlier exchanges, and the other a co-reactant, etchant, by-product or radical that it may meet. Such reactions run where doses overlap, and are only analogues of those on a surface. The reaction was listed by rule, so the same pair may react faster in another way, and its molecules may never have been made. Each is taken as a monomer, though some, such as BH3 and many of Al's, dimerise. Formulas show which atoms are joined, and no multiple bonds.", "method": {"program": "PySCF 2.15.1, in Gaussian basis sets with density fitting. Elements beyond Kr have scalar-relativistic core potentials, and lighter ones no relativity.", "search": "The learned potential OrbMol-v2 searched each molecule's shapes, conformers and spins. It sought the path from random guesses with the bonds half made, and by drawing the free molecules together, and followed each saddle down on both sides. Isomers of one complex are taken to interconvert freely.", "structures": "The lowest few forms of each molecule and the lowest path's saddles were relaxed in ωB97X-D3(BJ), in def2-TZVP with def2-SVP on C and H. So were that path's intermediates, and the reactants' complex and the deepest one where the potential binds them by over 34 kJ/mol, in one whole spin. That functional also gave the harmonic vibrations (by finite differences), the dipoles, the Mayer bond orders and the Hirshfeld charges, whose free atoms are spherical, spin-restricted Hartree–Fock ones.", "energies": "Single points on those structures in def2-TZVPD, with no counterpoise correction. ωB97M-V is the main method, and each molecule has the spin that is lowest in it. Open shells are unrestricted, and so is a singlet saddle, pair's complex or molecule with a partly filled d shell, where ωB97X-D3(BJ) finds that lower. Those states were tested for stability only in that functional, from which the others start. The d⁰ molecules of Cr, Ru and Os were tested too, unless a doubt says otherwise, but are taken as open shells only where all four functionals prefer that by 8 kJ/mol or more, since exact exchange favours it. Other singlet molecules are restricted and untested. r²SCAN has no exact exchange, and usually puts barriers too low. Spin–orbit coupling is left out, but for the levels of free O, OH and halogen atoms, which are from separate first-order PBE0 runs in our DFT code.", "CCSD(T)": "On restricted Hartree–Fock orbitals with a frozen core, in def2-TZVPP, plus MP2's change on going to def2-QZVPP. It isn't extrapolated to a complete basis. Transition metals' outer s and p shells, and the d shells of Ga to Br and In to I, are correlated in these valence bases with no counterpoise correction, which overbinds their saddles and complexes (by up to 26 kJ/mol, or 39%, in a few tests in MP2).", "thermal_terms": "Ideal gases at 1 bar, of rigid rotors with unscaled harmonic vibrations, each in one conformer. The entropy of modes under about 100 cm⁻¹ is damped by Grimme's formula. All the methods share these terms.", "rates": "Transition-state theory from the free reactants over each saddle, with Eckart's tunnelling. That is in series with their meeting, as hard spheres 5 Å across, and with the products' parting, by detailed balance with such a meeting (or for a single product, with its falling apart at kT/h). They're forward rates, in the limit of high pressure, with any complex in a steady state. An error of 10 kJ/mol changes one eightfold at 300 °C. The shared entropies' error can be tenfold too, and isn't in the spread."}, "known_errors": ["Against measurements on small molecules, ωB97M-V missed three of our five marks. Its reaction enthalpies are off by 7 kJ/mol on average (8%) in 27 cases with no transition metal, which passed, and by 20 (24%) in 14 with one, which missed. Its 16 rates of abstraction are off threefold on average, which passed. Its 12 other rates are off twentyfold, and their changes between like cases by 106%, which missed. The worst are its only two of transition metals: Ti(NMe2)4 with NH3 is ten million times too slow, for no known reason, and Fe(CO)4 with H2, which changes spin, 20,000 times too fast. Its 20 activation energies are off by 7 kJ/mol (42%), which missed. In that order CCSD(T), which lacks that Ti case, is off by 6%, 16%, elevenfold, eightfold and 21%. Four more cases have no calculated rate. Nearly all the rates are of silanes and germanes, and none is of Mo, W, Ru, Rh or Ir, nor of an exchange between centres, a silylation, an addition to an oxo or a transfer of O.", "In 47 random cases with a rate, most of them small, a separate search from other random starts gave one over ten times higher in 1 (2%), by 300,000 times, and over ten times lower in 2.", "DFT refines only the potential's lowest saddle for a stage, unless that fails. "], "molecules": {"Al(CH3)2Cl": {"spin": "singlet", "reacting_bonds": ["Al–C 1.94 Å, order 1.10"], "charges_e": ["Al +0.58"], "dipole_D": 2.18, "symmetry_number": 2}, "N2H4": {"spin": "singlet", "reacting_bonds": ["H–N 1.02 Å, order 0.99"], "dipole_D": 2.04, "symmetry_number": 2}, "Al(NH2NH)(CH3)Cl": {"spin": "singlet", "reacting_bonds": ["Al–N 1.82 Å, order 0.92; summed over that group's 2 donor atoms, 1.45"], "charges_e": ["Al +0.51"], "dipole_D": 3.46, "symmetry_number": 1}, "CH4": {"spin": "singlet", "reacting_bonds": ["H–C 1.10 Å, order 1.00"], "dipole_D": 0.0, "symmetry_number": 12}}, "reaction_enthalpy_at_298_K_kJ_mol": {"ωB97M-V": -103.1, "PW6B95-D3(BJ)": -106.8, "PBE0-D3(BJ)": -99.6, "r²SCAN-D4": -110.5, "CCSD(T)": -106.8, "range": "10.9 kJ/mol, 10% of their mean size", "signs": "agree"}, "of_which_zero_point_kJ_mol": -0.7, "reaction_entropy_at_298_K_J_mol_K": -35.4, "ωB97M-V_reaction_free_energy_at_1_bar_kJ_mol": {"100 °C": -90.2, "200 °C": -87.3, "300 °C": -84.4, "400 °C": -81.5}, "paths": [{"whole_spin": "singlet", "tries": 168, "path": "The lowest found. A lower one may exist.", "stages": [{"saddle_between": "the reactants' complex and the products' complex, by descents on the potential, whose saddle is like this one", "imaginary_mode_cm-1": "1483i", "enthalpy_over_the_free_reactants_at_298_K_kJ_mol": {"ωB97M-V": 15.8, "PW6B95-D3(BJ)": 15.4, "PBE0-D3(BJ)": 2.5, "r²SCAN-D4": -6.4, "CCSD(T)": 17.4, "range": "23.8 kJ/mol, 207% of their mean size", "signs": "differ"}, "of_which_zero_point_kJ_mol": -3.8, "entropy_at_298_K_J_mol_K": -170.6, "parting": ["Al–C 2.14 Å, order 0.62", "H–N 1.35 Å, order 0.36"], "forming": ["Al–N 1.91 Å, order 0.69; summed over that group's 2 donor atoms, 0.74", "H–C 1.42 Å, order 0.45"], "other_bonds_between_the_two": ["Al–H 1.77 Å, order 0.19"], "charge_on_the_first_reactants_atoms_e": -0.05, "structure_Å": "Al 0.00 0.00 0.00; C 0.82 0.88 1.76; H -0.20 1.31 1.85; H 1.50 1.73 1.61; H 1.01 0.42 2.74; C -0.41 1.30 -1.37; H -1.26 1.94 -1.08; H -0.69 0.81 -2.32; H 0.45 1.96 -1.58; Cl -1.49 -1.36 0.67; N 1.64 -0.98 -0.02; H 1.70 -1.99 0.05; H 1.42 -0.19 1.05; N 2.68 -0.37 -0.78; H 3.58 -0.64 -0.42; H 2.62 -0.65 -1.75"}], "lowest_complexes_found": [{"what": "the reactants' complex", "enthalpy_over_the_free_reactants_at_298_K_kJ_mol": {"ωB97M-V": -121.5, "PW6B95-D3(BJ)": -118.8, "PBE0-D3(BJ)": -123.3, "r²SCAN-D4": -125.6, "range": "6.8 kJ/mol, 6% of their mean size", "signs": "agree"}, "entropy_at_298_K_J_mol_K": -162.8, "parting": ["Al–C 1.96 Å, order 1.07", "H–N 1.02 Å, order 0.94"], "forming": ["Al–N 2.06 Å, order 0.53; summed over that group's 2 donor atoms, 0.55", "H–C 3.05 Å, order 0.00"], "charge_on_the_first_reactants_atoms_e": -0.29}]}], "rates": {"°C": [100, 200, 300, 400], "log10_rate_constant_cm3_per_molecule_and_s": {"ωB97M-V": [-17.0, -16.5, -16.1, -15.8], "PW6B95-D3(BJ)": [-16.9, -16.5, -16.1, -15.8], "PBE0-D3(BJ)": [-15.4, -15.2, -15.0, -14.8], "r²SCAN-D4": [-14.4, -14.4, -14.3, -14.3], "CCSD(T)": [-17.2, -16.7, -16.3, -15.9], "range": [2.8, 2.3, 2.0, 1.6]}, "ωB97M-V_log10_chance_per_collision": [-7.6, -7.2, -6.9, -6.6], "ωB97M-V_limited_at_300_°C_by": "a saddle", "ωB97M-V_tunnelling_factor_at_the_highest_saddle": [3.5, 2.2, 1.7, 1.5]}, "run_times": ["search over shapes, conformers and spins, with the learned potential OrbMol-v2, 4 runs (5 to 11 atoms): 9 to 28 s each on 4 vCPUs (AMD EPYC, Intel Xeon).", "ωB97X-D3(BJ) relaxations and vibrations, and single points in four functionals, in PySCF, 3 runs (5 to 10 atoms): 15 to 141 s each on 4 vCPUs (AMD EPYC).", "ωB97X-D3(BJ) relaxations and vibrations, and single points in four functionals, in PySCF (11 atoms): 239 s on 8 vCPUs (AMD EPYC).", "search for a reaction's path, with the learned potential OrbMol-v2, 2 runs (16 atoms): 239 to 375 s each on 16 vCPUs (AMD EPYC, Intel Xeon).", "ωB97X-D3(BJ) saddle search and vibrations, and single points in four functionals, in PySCF (16 atoms): 554 s on 8 vCPUs (AMD EPYC).", "ωB97X-D3(BJ) relaxation of a complex, its vibrations, and single points in four functionals, in PySCF (16 atoms): 543 s on 8 vCPUs (Intel Xeon).", "CCSD(T) in a triple-zeta basis, and MP2 in that and a quadruple-zeta one, in PySCF (16 atoms): 1,090 s on 16 vCPUs (AMD EPYC).", "CCSD(T) in a triple-zeta basis, and MP2 in that and a quadruple-zeta one, in PySCF, 2 runs (10 to 11 atoms): 167 to 449 s each on 8 vCPUs (AMD EPYC).", "CCSD(T) in a triple-zeta basis, and MP2 in that and a quadruple-zeta one, in PySCF, 2 runs (5 to 6 atoms): 7 to 22 s each on 4 vCPUs (AMD EPYC)."]}